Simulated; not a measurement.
{"series": "Adsorption of the hydrogen halides on Si(110), with one H on each top Si atom, beyond DFT", "what_changes": "the halogen", "about": "These values are gathered from the members' own records, and the series may have further members that aren't given here. A pair of members is compared in the methods that have both. The methods disagree on it if two put it in opposite orders, each by more than any stated margin, and it's otherwise too close to tell if one is within that margin. Signs are counted likewise. A percentage is null where the mean size is within the margin. Agreement between methods doesn't show that they're right.", "quantities": [{"quantity": "adsorption energy, in eV", "methods_and_checks": ["Plane-wave PAW DFT, with one adsorbate in a periodic slab's cell. A learned potential proposed the poses, r²SCAN+rVV10 relaxed the best, and the other functionals took its lowest structure, which they relaxed again on metals and left as it was elsewhere, so another form may be lower in them. Each value is for the lowest structure found in which the adsorbate stays whole, counted from the clean slab and the free adsorbate, and is negative for binding. A member that reacted in every start, or in effect in its lowest structure, is missing. Reactions weren't searched for and no barrier was calculated, so a member with no remark on a lower product may be only metastable too. Members can also differ in their cell, as each one's coverage shows, and unlike surfaces in their slab's thickness and in how fully they're ended. The methods beyond DFT are single points on r²SCAN+rVV10's structures. The RPA takes the whole slab and PBEsol's orbitals, and rSE adds renormalised single excitations. A CCSD(T)-corrected value is RPA+rSE's on the slab, or failing that r²SCAN+rVV10's, plus CCSD(T)'s difference from it on a capped cluster."], "members": [{"member": "HF", "note": "0.8 per nm²; no bond to the surface; in r²SCAN+rVV10 its class is unchecked against measurements; in CCSD(T) its class is unchecked against measurements", "CCSD(T)-corrected": -0.09, "RPA+rSE": -0.13, "RPA": -0.05, "r²SCAN+rVV10": -0.15, "rev-vdW-DF2": -0.13, "RPBE-D3": -0.12, "HSE06-D3": -0.13, "ωB97M-V": -0.12}, {"member": "HCl", "note": "0.8 per nm²; no bond to the surface; in r²SCAN+rVV10 its class is unchecked against measurements; in CCSD(T) its class is unchecked against measurements", "CCSD(T)-corrected": -0.12, "RPA+rSE": -0.12, "RPA": -0.08, "r²SCAN+rVV10": -0.14, "rev-vdW-DF2": -0.14, "RPBE-D3": -0.15, "HSE06-D3": -0.17, "ωB97M-V": -0.14}], "agreement": {"margin": 0.05, "all methods": {"on_each_member's_sign": {"agree": 1, "disagree": 0, "too_close_to_tell": 1}, "on_each_pair's_order": {"agree": 0, "disagree": 0, "too_close_to_tell": 1}}, "RPA+rSE against CCSD(T)-corrected": {"on_each_member's_sign": {"agree": 2, "disagree": 0}, "on_each_pair's_order": {"agree": 0, "disagree": 0, "too_close_to_tell": 1}, "mean_difference": -0.02, "mean_absolute_difference_as_percent_of_the_mean_size": 19.0, "mean_absolute_difference_in_changes_between_members_as_percent_of_their_mean_size": null}, "RPA against CCSD(T)-corrected": {"on_each_member's_sign": {"agree": 1, "disagree": 0, "too_close_to_tell": 1}, "on_each_pair's_order": {"agree": 0, "disagree": 0, "too_close_to_tell": 1}, "mean_difference": 0.04, "mean_absolute_difference_as_percent_of_the_mean_size": 38.1, "mean_absolute_difference_in_changes_between_members_as_percent_of_their_mean_size": null}, "r²SCAN+rVV10 against CCSD(T)-corrected": {"on_each_member's_sign": {"agree": 2, "disagree": 0}, "on_each_pair's_order": {"agree": 0, "disagree": 0, "too_close_to_tell": 1}, "mean_difference": -0.04, "mean_absolute_difference_as_percent_of_the_mean_size": 38.1, "mean_absolute_difference_in_changes_between_members_as_percent_of_their_mean_size": null}, "rev-vdW-DF2 against CCSD(T)-corrected": {"on_each_member's_sign": {"agree": 2, "disagree": 0}, "on_each_pair's_order": {"agree": 0, "disagree": 0, "too_close_to_tell": 1}, "mean_difference": -0.03, "mean_absolute_difference_as_percent_of_the_mean_size": 28.6, "mean_absolute_difference_in_changes_between_members_as_percent_of_their_mean_size": null}, "RPBE-D3 against CCSD(T)-corrected": {"on_each_member's_sign": {"agree": 2, "disagree": 0}, "on_each_pair's_order": {"agree": 0, "disagree": 0, "too_close_to_tell": 1}, "mean_difference": -0.03, "mean_absolute_difference_as_percent_of_the_mean_size": 28.6, "mean_absolute_difference_in_changes_between_members_as_percent_of_their_mean_size": null}, "HSE06-D3 against CCSD(T)-corrected": {"on_each_member's_sign": {"agree": 2, "disagree": 0}, "on_each_pair's_order": {"agree": 0, "disagree": 0, "too_close_to_tell": 1}, "mean_difference": -0.045, "mean_absolute_difference_as_percent_of_the_mean_size": 42.9, "mean_absolute_difference_in_changes_between_members_as_percent_of_their_mean_size": null}, "ωB97M-V against CCSD(T)-corrected": {"on_each_member's_sign": {"agree": 2, "disagree": 0}, "on_each_pair's_order": {"agree": 0, "disagree": 0, "too_close_to_tell": 1}, "mean_difference": -0.025, "mean_absolute_difference_as_percent_of_the_mean_size": 23.8, "mean_absolute_difference_in_changes_between_members_as_percent_of_their_mean_size": null}}}]}